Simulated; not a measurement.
{"property": "nucleation of a metal on a surface: a small cluster", "metal": "Ru", "atoms": 2, "substrate": "Si(111), with one H on each top Si atom", "series": ["Ru clusters on Si(111), with one H on each top Si atom, by the number of atoms", "Clusters of 2 atoms on Si(111), with one H on each top Si atom, by the metal", "Clusters of 2 Ru atoms, by the substrate"], "slab": "The slab was cut from the bulk crystal, with 3 bilayers and an H-capped back. The lowest bilayer and its H are held. Its cell has 72 atoms.", "method": "Plane-wave PAW DFT, with a dipole correction, a 2×2 k-mesh and 0.03 eV of Gaussian smearing, from which the energies are extrapolated to none. r²SCAN+rVV10 (cutoff 510 eV) chose the structures. PBEsol (510 eV) and rev-vdW-DF2 (510 eV) relaxed those again wherever they give a value, with no wider search. All are on r²SCAN+rVV10's lattice. HSE06+D3(BJ) (510 eV) gives single points on r²SCAN+rVV10's structures. In the DFT code each final energy had a search for lower electronic states with collinear spins, which doesn't try every magnetic order. There is no spin–orbit, zero-point or thermal term, and no vibrations were calculated. The free atom is in each method's lowest state, which needn't be the real atom's.", "search": "The learned potentials PET-MAD-S v1.6.0 and PET-OMat-S v1.0.0 (with D3) and a third one relaxed 486 random, grown and altered starts, some of them as deep as the lone adatom, and any that split or came within 4.3 Å of its periodic image was dropped. r²SCAN+rVV10 at 450 eV on a 1×1 k-mesh shifted off Γ began to relax 14 of their low structures, and went on with 5, of which 3 had the full settings. A potential also chose some of the relaxations' steps, but every structure here ends on DFT's own forces (at most 0.06 eV/Å, or 0.08 in the other relaxed methods). The lone adatom was relaxed from a structure that another search had found.", "definitions": "On the learned potentials most of this metal's clusters break bonds of this surface, so flat and heaped ones aren't compared. The energies are of the lowest structure that was met by relaxing clusters onto the surface, and include any reaction, so the binding against free atoms is only a lower bound. A positive binding is a gain.", "known_errors": "This method missed our own marks against measurements. In r²SCAN+rVV10, dimers' binding on metals had a median error of 47% (0.09 eV; always guessing the measured median gives 34%), too strong in 6 of 14, with the right sign in 10 of 11 changes over 0.1 eV. Lone atoms' binding, nearly all on metals, had a median error of 26% (0.53 eV; always guessing the measured median gives 15%), too strong in 21 of 26, with the right sign in 48 of 62 changes over 0.1 eV. Whether the flat cluster of six is the lower gave the observed wetting in 50 of 59 pairs, and wrongly said 'wets' in 9 and 'does not wet' in 0, while guessing that metals alone are wetted gets 50. No nitride, silica or passivated face was among these. A search of twice the effort from another seed, on 5 random pairs of this sort, ended over 0.1 eV lower for 3 of 10 structures and as much higher for 1 (by at most 0.6 eV, or 4% of that one's binding against free atoms).", "doubts": ["Some of these results are doubtful; see the notes after them."], "energies_eV": {"binding per atom, against lone adatoms": {"r²SCAN+rVV10": 0.32, "PBEsol": 0.4, "rev-vdW-DF2": 0.42, "HSE06+D3(BJ)": 0.23}, "energy per atom over the bulk metal": {"r²SCAN+rVV10": 1.49, "PBEsol": 1.09, "rev-vdW-DF2": 1.6}, "binding per atom, against free atoms": {"r²SCAN+rVV10": 5.18, "PBEsol": 6.68, "rev-vdW-DF2": 5.55, "HSE06+D3(BJ)": 4.76}}, "agreement_on_the_sign": {"binding per atom, against lone adatoms": "all 4 methods agree"}, "structures_in_r²SCAN+rVV10": {"surface_cell_ang": [[11.53, 0.0], [-5.77, 9.99]], "lowest": {"shape": "a line", "raised_atoms": 0, "distances_between_neighbours_ang": [2.83], "each_atom's_nearest_in_the_slab_ang": ["Si 2.38, Si 2.45, Si 2.45, Si 2.50, Si 2.52, Si 2.64", "Si 2.38, Si 2.41, Si 2.49, Si 2.51, Si 2.57, Si 2.61"], "heights_over_the_clean_slab's_highest_atom_but_H_ang": [-2.52, -1.36], "largest_move_of_a_slab_atom_but_H_ang": 0.37, "atoms'_Hirshfeld_moments_muB": [0.0, 0.0], "moment_of_the_cell_muB": 0.0, "highest_filled_and_lowest_empty_level_on_the_mesh_from_the_vacuum_eV": [-4.42, -4.24], "binding_within_the_cluster_lifted_off_and_frozen_eV": 1.58, "binding_of_that_frozen_cluster_to_the_slab_eV": 8.79, "distance_to_its_periodic_image_ang": 9.2, "atoms_from_its_middle_ang": ["Ru 1.01 0.81 -0.58", "Ru -1.01 -0.81 0.58"], "nearest_slab_atoms_ang": ["Si -3.10 -1.73 1.22", "Si 3.07 1.80 -1.23", "Si 1.00 -1.85 1.41", "Si -1.04 1.90 -1.35", "Si 0.92 -1.60 -0.99", "Si -1.02 -2.82 2.05", "Si 0.89 0.44 1.89", "Si -0.96 1.67 0.95", "Si 0.99 2.90 -1.99", "Si -0.92 -0.38 -1.95", "Si -2.90 0.49 1.87", "Si 2.91 -0.41 -1.94", "Si 2.89 1.61 1.10", "Si -2.91 -1.58 -1.10"]}}, "states_in_HSE06+D3(BJ)": {"lowest": {"moment_of_the_cell_muB": 0.0, "highest_filled_and_lowest_empty_level_on_the_mesh_from_the_vacuum_eV": [-4.59, -4.03]}, "clean slab": {"band_edges_from_the_vacuum_on_a_3x3_mesh_through_Gamma_eV": [-5.15, -3.44]}}, "lone_adatom": {"binding_against_the_free_atom_eV": {"r²SCAN+rVV10": 4.87, "PBEsol": 6.28, "rev-vdW-DF2": 5.14, "HSE06+D3(BJ)": 4.54}, "in_r²SCAN+rVV10": {"each_atom's_nearest_in_the_slab_ang": ["Si 2.42, Si 2.42, Si 2.42, Si 2.47, Si 2.71, Si 2.71"], "heights_over_the_clean_slab's_highest_atom_but_H_ang": [-2.35], "largest_move_of_a_slab_atom_but_H_ang": 0.11, "atoms'_Hirshfeld_moments_muB": [1.0], "moment_of_the_cell_muB": 2.0, "highest_filled_and_lowest_empty_level_on_the_mesh_from_the_vacuum_eV": [-4.61, -4.13]}}, "free_atom's_unpaired_electrons": {"r²SCAN+rVV10": 4.0, "PBEsol": 4.0, "rev-vdW-DF2": 4.0, "HSE06+D3(BJ)": 4.0}, "bulk_metal_cohesive_energy_eV": {"r²SCAN+rVV10": 6.67, "PBEsol": 7.77, "rev-vdW-DF2": 7.16}, "clean_slab_in_r²SCAN+rVV10": {"band_edges_from_the_vacuum_on_a_3x3_mesh_through_Gamma_eV": [-4.92, -3.63]}, "notes_on_the_results": {"doubts": ["The lone adatom lies 2.4 Å below the slab's highest atom but H, and so in the surface or a hollow of it.", "An atom of the lowest cluster lies 2.5 Å below the slab's highest atom but H, and so in the surface or a hollow of it.", "The cluster that the energies use lies wholly beneath the slab's top layer, so they say nothing of how the metal binds to this surface or wets it.", "On the learned potentials, bonds of the slab parted under 100% of the clusters of four that were let down on it. Such structures are many, so a lower one may well have been missed, for the lone adatom too."]}, "run_times": ["relaxations with a learned potential, and not DFT, 3 runs (73 to 74 atoms): 5 to 18 s each on one shared H100.", "search for a cluster's structures on the learned potential PET-MAD-S v1.6.0, 2 runs (73 to 74 atoms): 259 to 833 s each on 8 vCPUs (AMD EPYC).", "search for a cluster's structures on the learned potential PET-OMat-S v1.0.0, 2 runs (73 to 74 atoms): 198 to 483 s each on 8 vCPUs (AMD EPYC).", "r²SCAN+rVV10 points of a first look at a cluster, in the DFT code, 9 runs (73 to 74 atoms): 57 to 116 s each on 8 vCPUs (AMD EPYC).", "r²SCAN+rVV10 points of a first look at a cluster (first steps chosen on PET-MAD-S v1.6.0, corrected to them), in the DFT code, 2 runs (73 to 74 atoms): 88 to 121 s each on 8 vCPUs (AMD EPYC).", "r²SCAN+rVV10 points of a first look at a cluster (first steps chosen on PET-OMat-S v1.0.0, corrected to them), in the DFT code, 5 runs (73 to 74 atoms): 69 to 147 s each on 8 vCPUs (AMD EPYC).", "r²SCAN+rVV10 points that relax a cluster (first steps chosen on PET-OMat-S v1.0.0, corrected to them), in the DFT code, 3 runs (73 to 74 atoms): 21 to 102 s each on 8 vCPUs (AMD EPYC).", "r²SCAN+rVV10 points that relax a cluster, with the search for lower states (first steps chosen on PET-OMat-S v1.0.0, corrected to them), in the DFT code, 3 runs (73 to 74 atoms): 114 to 396 s each on 16 vCPUs (AMD EPYC).", "search for a cluster's structures at the lone adatom's depth, on the learned potential PET-MAD-S v1.6.0, 2 runs (74 atoms): 73 to 91 s each on 16 vCPUs (AMD EPYC, Intel Xeon).", "search for a cluster's structures at the lone adatom's depth, on the learned potential PET-OMat-S v1.0.0, 2 runs (74 atoms): 60 to 74 s each on 16 vCPUs (AMD EPYC).", "r²SCAN+rVV10 points of a first look at a cluster (first steps chosen on PET-MAD-S v1.6.0, corrected to them), in the DFT code, 4 runs (74 atoms): 22 to 32 s each on one H100.", "r²SCAN+rVV10 points of a first look at a cluster (first steps chosen on PET-OMat-S v1.0.0, corrected to them), in the DFT code, 2 runs (74 atoms): 20 to 26 s each on one H100.", "r²SCAN+rVV10 points that relax a cluster (first steps chosen on PET-OMat-S v1.0.0, corrected to them), in the DFT code (74 atoms): 15 s on one H100.", "r²SCAN+rVV10 points that relax a cluster (first steps chosen on PET-MAD-S v1.6.0, corrected to them), in the DFT code, 2 runs (74 atoms): 15 to 29 s each on one H100.", "r²SCAN+rVV10 points that relax a cluster, with the search for lower states (first steps chosen on PET-MAD-S v1.6.0, corrected to them), in the DFT code (74 atoms): 44 s on one H100.", "PBEsol points that relax a cluster, with the search for lower states (first steps chosen on PET-MAD-S v1.6.0, corrected to them), in the DFT code (74 atoms): 29 s on one H100.", "rev-vdW-DF2 points that relax a cluster, with the search for lower states (first steps chosen on PET-MAD-S v1.6.0, corrected to them), in the DFT code (74 atoms): 27 s on one H100.", "HSE06+D3(BJ) single point of a cluster on its slab, with the search for lower states, in the DFT code, 2 runs (73 to 74 atoms): 33 to 50 s each on one H100.", "r²SCAN+rVV10 single points of a cluster lifted off its slab, with the search for lower states, in the DFT code (2 atoms): 24 s on one H100.", "r²SCAN+rVV10 relaxation of a clean slab (72 atoms): 62 s on 16 vCPUs (AMD EPYC).", "test of whether clusters break a slab's bonds, on the learned potential PET-MAD-S v1.6.0 (76 atoms): 208 s on 4 vCPUs (AMD EPYC).", "test of whether clusters break a slab's bonds, on the learned potential PET-OMat-S v1.0.0 (76 atoms): 155 s on 4 vCPUs (AMD EPYC).", "drawing of a cluster's random starts, 5 runs (73 to 75 atoms): 1 to 3 s each on 4 vCPUs (AMD EPYC).", "r²SCAN+rVV10 points that relax a cluster (first steps chosen on PET-MAD-S v1.6.0, corrected to them), in the DFT code (73 atoms): 135 s on 8 vCPUs (AMD EPYC).", "r²SCAN+rVV10 points that relax a cluster, in the DFT code, 2 runs (73 atoms): 27 to 39 s each on 8 vCPUs (AMD EPYC).", "PBEsol relaxation of a clean slab, 2 runs (72 atoms): 11 to 63 s each on 16 vCPUs (AMD EPYC).", "PBEsol points that relax a cluster, with the search for lower states (first steps chosen on PET-OMat-S v1.0.0, corrected to them), in the DFT code (73 atoms): 65 s on 16 vCPUs (AMD EPYC).", "rev-vdW-DF2 relaxation of a clean slab, 2 runs (72 atoms): 18 to 55 s each on 16 vCPUs (AMD EPYC).", "rev-vdW-DF2 points that relax a cluster, with the search for lower states (first steps chosen on PET-OMat-S v1.0.0, corrected to them), in the DFT code (73 atoms): 73 s on 16 vCPUs (AMD EPYC).", "HSE06+D3(BJ) single point of a cluster on its slab, with the search for lower states, in the DFT code (73 atoms): 30 s on one H200.", "r²SCAN+rVV10 points that relax a cluster, with the search for lower states, in the DFT code (73 atoms): 16 s on one H100.", "PBEsol points that relax a cluster, with the search for lower states, in the DFT code (73 atoms): 33 s on one H100.", "rev-vdW-DF2 points that relax a cluster, with the search for lower states, in the DFT code (73 atoms): 48 s on one H100.", "r²SCAN+rVV10 single point of a clean slab, with the search for lower states, in the DFT code (72 atoms): 60 s on 16 vCPUs (AMD EPYC).", "r²SCAN+rVV10 states of a free atom in the DFT code (1 atoms): 43 s on 8 vCPUs (AMD EPYC).", "r²SCAN+rVV10 relaxation of a bulk metal in the DFT code (2 atoms): 17 s on 8 vCPUs (AMD EPYC).", "r²SCAN+rVV10 single point of a clean slab, for its band edges, in the DFT code (72 atoms): 10 s on one H200.", "PBEsol single point of a clean slab, with the search for lower states, in the DFT code (72 atoms): 51 s on 16 vCPUs (AMD EPYC).", "PBEsol states of a free atom in the DFT code (1 atoms): 14 s on 8 vCPUs (AMD EPYC).", "PBEsol relaxation of a bulk metal in the DFT code (2 atoms): 10 s on 8 vCPUs (AMD EPYC).", "rev-vdW-DF2 single point of a clean slab, with the search for lower states, in the DFT code (72 atoms): 53 s on 16 vCPUs (AMD EPYC).", "rev-vdW-DF2 states of a free atom in the DFT code (1 atoms): 30 s on 8 vCPUs (AMD EPYC).", "rev-vdW-DF2 relaxation of a bulk metal in the DFT code (2 atoms): 11 s on 8 vCPUs (AMD EPYC).", "HSE06+D3(BJ) single point of a clean slab, with the search for lower states, in the DFT code (72 atoms): 27 s on one H200.", "HSE06+D3(BJ) states of a free atom in the DFT code (1 atoms): 48 s on 8 vCPUs (AMD EPYC).", "HSE06+D3(BJ) single point of a clean slab, for its band edges, in the DFT code (72 atoms): 11 s on one H100."]}